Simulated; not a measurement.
{"formula": "HfVN", "space_group": "P4/nmm", "property": "orbital make-up of the electronic states", "method": {"name": "r²SCAN, with Löwdin's projections of the states", "program": "our DFT code", "known_error": "In our tests on 61 crystals, our DFT code and VASP agreed within 0.05 eV on a centre and 1 point on a share nine times in ten, but another choice of orbitals often changes a share by 10 to 60% of itself, and typically moves a centre by 0.1 eV, or by 0.3 for an early metal's d and 0.7 for a metal's p."}, "notes": ["Our DFT code projects the states on free atoms' orbitals, made orthogonal by Löwdin's method, and our own script averages over energy, so counts and shares are approximate.", "A shell's centre is the mean energy of the middle 80% of its filled states, over all its element's atoms, and its marks are the means around their 10% and 90% points. Its count includes its share of the bonds, so a formally empty shell has one too.", "What a shell has below the lowest energy that is counted, as in the 2s bands of N, O and F, is left out, so its count can be short.", "Energies are from the Fermi level, and states are counted down to −12 eV. A shell may have gaps between its marks, so its centre is a mean and needn't be a level. Weight in a distant band can pull a mark far out, and the centre too.", "Densities of states are of both spins, and are converged to about 5%, except beside narrow peaks and in dips. Those at the Fermi level are averaged over about 0.1 eV, so beside a steep edge they take in its tail.", "The rest of the states lies in shells that aren't named, such as most elements' outer s, or in no orbital, as between the atoms. Most metals' empty p shells aren't projected on, so their neighbours' counts and shares take in part of that weight.", "These states are calculated without spin–orbit coupling, which would split Hf 5d."], "structure": {"origin_choice": 2, "cell": {"a": 3.189, "c": 7.308}, "sites": [["Hf", "2c", 0.25, 0.25, 0.163], ["V", "2c", 0.25, 0.25, 0.5716], ["N", "2c", 0.25, 0.25, 0.8553]], "relaxed_in": "r²SCAN", "starting_structure": "a guess, made by putting other elements into another crystal's structure, and relaxing or resizing it with learned potentials"}, "values": {"filled_shells": {"Hf 5d": {"electrons_per_atom": 2.5, "centre_eV": -3.8, "lower_mark_eV": -6.8, "upper_mark_eV": -0.8}, "V 3d": {"electrons_per_atom": 3.9, "centre_eV": -1.54, "lower_mark_eV": -3.4, "upper_mark_eV": -0.5}, "N 2p": {"electrons_per_atom": 4.1, "centre_eV": -5.43, "lower_mark_eV": -7.0, "upper_mark_eV": -3.4}}, "states_at_the_fermi_level_per_eV_per_atom": 0.33, "mean_states_per_eV_per_atom_in_ranges_from_the_fermi_level": {"−1.5 to 0 eV": 0.69, "−0.3 to 0 eV": 0.39, "0 to 0.3 eV": 0.36, "0 to 1.5 eV": 0.44}, "shares_at_the_fermi_level_percent": {"V 3d": 63, "Hf 5d": 25, "N 2p": 7, "the rest": 4}, "states_at_the_fermi_level_per_eV_per_atom_of_its_element": {"Hf 5d": 0.25, "V 3d": 0.62, "N 2p": 0.074}}, "ground_state": {"method": "r²SCAN", "program": "our DFT code", "energy_above_hull_meV_per_atom": 0, "magnetic_order": "none"}, "notes_on_the_results": {"notes": ["Within 1.5 eV of the Fermi level the density of states, per eV and atom and averaged over about 0.1 eV, is highest (0.99) at −1.05 eV. It stays above half of that from −1.78 to −0.58 eV, which reaches beyond those 1.5 eV. Within 1.5 eV of the Fermi level it is lowest (0.33) at the Fermi level."]}, "run_times": {"this_property": ["Our DFT code, r²SCAN single point with density of states (6 atoms, 605 k-points, 3,969-point k-mesh for the density of states): 26 s on 4 vCPUs (AMD EPYC)."]}}